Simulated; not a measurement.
{"material": "amorphous Si₇₆Sr₁₅Ti₉ oxynitride with 7% N", "family": "silicate, aluminate and oxynitride glasses", "design": {"Al": 0, "Mg": 0, "Sr": 15, "La": 0, "Y": 0, "Sc": 0, "Ta": 0, "Ti": 9, "nitrogen": 7}, "nominal_atomic_percent": {"Si": 27.27, "Sr": 5.38, "Ti": 3.23, "O": 59.64, "N": 4.49}, "method": "One small cell of this glass, which a learned potential quenched from the melt. r²SCAN in the DFT code relaxed the atoms without spin, in a cell whose volume the potential had set, and HSE06 was run on the result. A gap lies between a cell's highest filled and lowest empty levels at Γ, so tail and defect states count. The formation energy is from the elements' crystals and O₂ and N₂ molecules, with no correction. The quench is many orders of magnitude faster than any real melt's, and the glass has no hydrogen or pores, so a deposited film may be denser or lighter. This composition may crystallise, unmix or lose nitrogen when it is really melted.", "check_against_measurements": "None of these values has been checked against measurements.", "atoms_in_the_cell": {"N": 2, "O": 48, "Si": 21, "Sr": 5, "Ti": 2}, "shows_crystalline_order": false, "formation_energy_ev_per_atom": -2.92, "r2scan_gap_ev": 1.812, "hse06_gap_ev": 2.942, "relaxation": {"converged": true, "steps": 10, "energy_change_ev": -0.169, "largest_force_left_ev_per_angstrom": 0.055}, "structure_from_the_learned_potential": {"cubic_cell_side_angstrom": 10.528, "positions_angstrom": {"N": [[3.738, 1.769, 0.852], [2.247, 10.139, 2.307]], "O": [[8.764, 9.862, 5.675], [8.614, 3.736, 0.272], [8.362, 5.371, 2.291], [7.935, 5.21, 8.03], [0.049, 7.672, 8.776], [5.812, 2.921, 3.923], [4.579, 8.758, 3.087], [2.563, 0.56, 7.083], [5.458, 8.308, 9.372], [0.188, 4.279, 5.232], [7.157, 2.508, 8.565], [6.831, 10.29, 4.007], [6.742, 0.652, 6.562], [2.567, 7.697, 9.404], [6.772, 5.41, 4.409], [3.303, 3.173, 3.189], [0.49, 6.658, 6.546], [4.342, 0.765, 3.664], [2.833, 3.2, 7.931], [6.609, 3.611, 6.351], [2.332, 8.316, 7.107], [7.336, 7.62, 3.172], [9.237, 6.386, 4.658], [1.373, 0.514, 0.113], [3.096, 9.457, 4.988], [6.713, 9.514, 0.974], [9.142, 3.059, 6.992], [6.62, 5.635, 0.274], [10.315, 8.601, 0.79], [1.958, 4.026, 1.064], [1.327, 6.358, 3.921], [9.27, 6.32, 0.098], [4.39, 4.984, 9.273], [10.122, 10.086, 3.381], [4.6, 4.331, 1.281], [4.775, 1.456, 8.033], [3.756, 9.649, 0.154], [1.879, 5.586, 8.402], [8.371, 3.311, 4.443], [6.521, 8.527, 6.045], [0.65, 9.84, 5.839], [3.854, 2.364, 5.659], [4.257, 6.882, 0.606], [6.748, 0.13, 9.216], [10.225, 1.604, 5.086], [8.185, 8.459, 9.515], [3.911, 5.436, 6.709], [9.501, 0.96, 1.068]], "Si": [[6.346, 1.183, 8.02], [3.485, 1.912, 7.164], [10.059, 10.513, 4.916], [3.297, 4.815, 8.023], [3.94, 8.166, 10.081], [8.176, 5.217, 0.653], [2.159, 9.714, 6.307], [6.854, 3.8, 4.778], [3.449, 9.95, 3.45], [7.136, 9.929, 5.585], [9.61, 7.816, 10.094], [4.292, 2.313, 4.111], [2.851, 0.354, 0.832], [0.321, 5.931, 5.075], [7.989, 6.2, 3.604], [4.993, 5.438, 0.177], [1.49, 7.164, 8.025], [7.728, 3.725, 7.565], [9.657, 3.071, 5.44], [3.326, 3.248, 1.513], [6.743, 9.173, 9.898]], "Sr": [[7.192, 1.846, 0.725], [1.678, 6.434, 1.595], [4.482, 7.244, 5.44], [8.564, 7.272, 7.046], [0.349, 2.746, 10.274]], "Ti": [[6.36, 9.079, 2.751], [0.197, 10.299, 1.59]]}}, "structure_relaxed_by_dft": {"cubic_cell_side_angstrom": 10.528, "positions_angstrom": {"N": [[3.852, 1.722, 0.884], [2.279, 10.173, 2.383]], "O": [[8.803, 9.916, 5.656], [8.548, 3.728, 0.293], [8.358, 5.395, 2.279], [7.951, 5.177, 8.117], [0.017, 7.669, 8.77], [5.775, 2.968, 3.978], [4.63, 8.795, 3.122], [2.559, 0.561, 7.125], [5.419, 8.282, 9.363], [0.178, 4.305, 5.227], [7.176, 2.463, 8.554], [6.899, 10.278, 3.945], [6.738, 0.668, 6.491], [2.535, 7.696, 9.403], [6.767, 5.422, 4.429], [3.288, 3.159, 3.173], [0.46, 6.663, 6.548], [4.397, 0.78, 3.738], [2.84, 3.203, 7.965], [6.604, 3.661, 6.398], [2.297, 8.314, 7.1], [7.307, 7.598, 3.168], [9.225, 6.394, 4.652], [1.415, 0.549, 0.207], [3.179, 9.46, 5.052], [6.694, 9.525, 0.941], [9.132, 3.073, 6.976], [6.603, 5.66, 0.266], [10.282, 8.618, 0.753], [1.991, 3.936, 1.011], [1.334, 6.367, 3.943], [9.266, 6.301, 0.083], [4.378, 5.008, 9.271], [10.096, 10.163, 3.327], [4.608, 4.323, 1.278], [4.789, 1.474, 8.007], [3.743, 9.604, 0.211], [1.879, 5.591, 8.353], [8.349, 3.341, 4.465], [6.581, 8.539, 6.013], [0.706, 9.882, 5.756], [3.8, 2.396, 5.677], [4.223, 6.871, 0.621], [6.73, 0.072, 9.135], [10.247, 1.65, 5.057], [8.14, 8.413, 9.508], [3.931, 5.41, 6.701], [9.491, 0.935, 0.97]], "Si": [[6.35, 1.166, 7.972], [3.474, 1.923, 7.18], [10.086, 0.037, 4.866], [3.301, 4.821, 8.017], [3.908, 8.148, 10.096], [8.148, 5.223, 0.645], [2.177, 9.724, 6.312], [6.838, 3.818, 4.822], [3.482, 9.982, 3.51], [7.183, 9.939, 5.542], [9.584, 7.805, 10.09], [4.268, 2.336, 4.137], [2.907, 0.345, 0.906], [0.317, 5.949, 5.078], [7.981, 6.188, 3.614], [4.979, 5.441, 0.18], [1.465, 7.168, 8.029], [7.736, 3.719, 7.596], [9.656, 3.098, 5.432], [3.369, 3.197, 1.497], [6.703, 9.146, 9.876]], "Sr": [[7.13, 1.815, 0.711], [1.686, 6.295, 1.629], [4.499, 7.221, 5.454], [8.54, 7.232, 7.056], [0.322, 2.713, 10.26]], "Ti": [[6.386, 9.062, 2.729], [0.18, 10.322, 1.538]]}}, "run_times": ["a learned potential's quench at 7 K/ps in LAMMPS, 4 melts to a run, 4 runs (399 to 401 atoms): 3,198 to 4,143 s each on 4 vCPUs (AMD EPYC).", "a learned potential's quench of 6 small cells in LAMMPS (81 atoms): 224 s on 4 vCPUs (AMD EPYC).", "r²SCAN relaxation, 6 runs (78 to 83 atoms): 26 to 60 s each on 16 vCPUs (AMD EPYC).", "r²SCAN single point, 6 runs (78 to 83 atoms): 7 to 14 s each on 16 vCPUs (AMD EPYC, Intel Xeon).", "HSE06 single point, 6 runs (78 to 83 atoms): 12 to 38 s each on 16 vCPUs (AMD EPYC, Intel Xeon)."]}